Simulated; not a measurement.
{"subject": "Diffusion of P in place of Al, with one Al vacancy, along the Σ5 (310)[001] symmetric tilt boundary of Al3Sc (L12)", "series": ["Vacancies, alone or with a guest, diffusing along the Σ5 (310)[001] symmetric tilt boundary of Al3Sc (L12), in which the moving element changes", "Diffusion of P in place of Al, with one Al vacancy, along grain boundaries of Al3Sc (L12), in which the boundary changes"], "method": "Plane-wave PAW r²SCAN, at a cutoff of 330 eV, with no spin–orbit coupling, zero-point energy, tunnelling or entropy. The periodic cell has 176 sites and one defect, 8.2 Å from its images. Its size is fixed, as are the atoms at its second boundary, 14.6 Å away. The perfect crystal's cell has 108 sites, and meshes that are about as dense. A learned potential proposed the defect's forms and the hops between them, some of several atoms at once, within about 4.5 Å of the boundary. An optimiser of ours then relaxed on r²SCAN's forces the forms that might be lowest, and the forms and saddles of the lowest routes, aiming at 0.03 eV/Å, on 4 k-points and with a Gaussian smearing of 0.25 eV. Those runs had no spin. It passed by those of the host's hops that the potential, corrected by the case's DFT results, put about 0.3 eV or more under their route's top. Hops in which atoms pass from site to site in a ring round the cell, or that take an antisite about half its width from the rest of the defect, were left out. Each relaxed hop was traced from end to end, in steps that move no atom by more than about 1 Å, so a short one may have no points but its ends and its top. No frequencies were calculated. Each energy is a single point on 19 k-points, with a search for lower electronic states, extrapolated from a smearing of 0.15 eV. There the program solves a few k-points and interpolates to the rest, and the search's trials take a coarser mesh. The other methods are such single points on r²SCAN's deciding structures, on 19 k-points, scaled to their own volume of Al3Sc: PBEsol (300 eV, lengths × 0.9961) and RPBE (300 eV, lengths × 1.0128). Lengths, charges and moments are r²SCAN's. A route is a chain of hops that carries P on without end, at least partly along the named direction, and its migration barrier is its highest point over that defect's lowest form. A guest and its vacancy or extra atom travel together, within about half the cell's width, so routes on which they part are left out. Of the host's atoms only Al was sent from site to site, so forms and routes with antisites weren't sought, though any that turned up count. They could raise or lower the barrier. Each migration barrier counts from the lowest state in its own cell, so where the boundary binds the mover it can have a higher one than the crystal and still carry more.", "known_errors": "In random cases without a gap, a second search, twice as hard and on another potential, changed the easiest direction's value by 0.03 eV on average (2% of the mean value), and by over 0.1 eV in 4 of 32, and the other direction's by 0.02 eV on average (1% of the mean value), and by over 0.1 eV in 3 of 32. In tests, mostly of metals' grain boundaries, a new search in a cell of about twice the area changed the easiest direction's value by 0.15 eV on average (8% of the mean value), and by over 0.1 eV in 7 of 12, and the other direction's by 0.13 eV on average (6% of the mean value), and by over 0.1 eV in 3 of 11. One ordered boundary or interface at 0 K isn't a real one, which is more disordered and has many routes. ", "lab_check": "Too few measurements could be compared to pass or fail our migration barriers in conducting compounds. The mean error of r²SCAN was 1.56 eV for 3 loosely measured activation energies of guests in films of TiN (205% of their size, with all of ours too high). Such measurements disagree widely, and a film may have open gaps between its grains.", "clean_boundary": {"method": "r²SCAN", "crystal": "L12", "sigma": 5, "disorientation_deg": 36.87, "energy_J_m2": 0.948, "excess_volume_A": 0.36, "work_of_separation_J_m2": 2.34, "roomiest_hole_radius_A": 2.33, "roomiest_hole_radius_in_the_bulk_A": 2.04, "repeat_in_coincidence_cells": 1, "found_by": "A search of 14,203 trials on interatomic potentials, ranked by the learned PET-MAD, varied the grains' slide, the boundary's number of atoms and its repeat, at the crystal's composition. r²SCAN relaxed the lowest candidates, and this is the lowest of those that ended soundly, or the simplest that ties with it."}, "in_the_perfect_crystal": [{"defect": "P in place of Al, with one Al vacancy", "searched": {"PET-MAD": {"starts": 30, "forms": 9, "paths": 18}, "r²SCAN": {"forms": 3, "paths": 3, "further_tops_looked_at": 2}}, "forms": [{"form": "A", "P": {"neighbours_A": {"Sc": [2.74, 2.74, 2.78, 2.78], "Al": [2.89, 2.89, 2.93, 2.97, 2.97, 2.99, 2.99]}, "next_atom_beyond_those_A": 4.01, "Voronoi_volume_A3": 18.0, "from_the_nearest_Al_site_A": 0.05, "Bader_charge_e": -1.65}, "emptiest_Al_site_before_it_was_emptied": {"neighbours_A": {"Sc": [2.89, 2.89, 2.89, 2.89], "Al": [2.89, 2.89, 2.89, 2.89, 2.89, 2.89, 2.89, 2.89]}, "next_atom_beyond_those_A": 4.09, "Voronoi_volume_A3": 17.1}, "nearest_atom_to_that_site_now_A": 2.81, "P_to_that_A": 2.85, "over_the_lowest_form_eV": {"r²SCAN": 0.0}}, {"form": "B", "P": {"neighbours_A": {"Sc": [2.73, 2.75, 2.78, 2.78], "Al": [2.93, 2.93, 2.94, 2.94, 2.96, 2.96, 2.96, 2.96]}, "next_atom_beyond_those_A": 4.06, "Voronoi_volume_A3": 16.9, "from_the_nearest_Al_site_A": 0.02, "Bader_charge_e": -1.65}, "emptiest_Al_site_before_it_was_emptied": {"neighbours_A": {"Sc": [2.89, 2.89, 2.89, 2.89], "Al": [2.89, 2.89, 2.89, 2.89, 2.89, 2.89, 2.89, 2.89]}, "next_atom_beyond_those_A": 4.09, "Voronoi_volume_A3": 17.1}, "nearest_atom_to_that_site_now_A": 2.84, "P_to_that_A": 5.8, "over_the_lowest_form_eV": {"r²SCAN": 0.3}}, {"form": "C", "P": {"neighbours_A": {"Sc": [2.75, 2.77, 2.77, 2.77], "Al": [2.91, 2.92, 2.92, 2.94, 2.97, 2.97, 2.98, 2.98]}, "next_atom_beyond_those_A": 4.06, "Voronoi_volume_A3": 16.9, "from_the_nearest_Al_site_A": 0.03, "Bader_charge_e": -1.66}, "emptiest_Al_site_before_it_was_emptied": {"neighbours_A": {"Sc": [2.89, 2.89, 2.89, 2.89], "Al": [2.89, 2.89, 2.89, 2.89, 2.89, 2.89, 2.89, 2.89]}, "next_atom_beyond_those_A": 4.09, "Voronoi_volume_A3": 17.1}, "nearest_atom_to_that_site_now_A": 2.84, "P_to_that_A": 4.99, "over_the_lowest_form_eV": {"r²SCAN": 0.33}}], "main_hops": [{"hop": 1, "between_forms": ["A", "A"], "atoms_that_move_A": [["P", 2.81]], "P_at_the_top": {"neighbours_A": {"Al": [2.41, 2.42, 2.82, 2.82], "Sc": [2.67, 2.67]}, "next_atom_beyond_those_A": 3.65, "Voronoi_volume_A3": 20.4, "Bader_charge_e": -1.9}, "top_over_its_two_ends_eV": {"r²SCAN": [0.77, 0.77]}, "top_over_the_lowest_form_eV": {"r²SCAN": 0.77}}, {"hop": 2, "between_forms": ["C", "B"], "atoms_that_move_A": [["Al", 2.8]], "Al_at_the_top": {"neighbours_A": {"Al": [2.54, 2.56, 3.0, 3.0], "Sc": [2.76, 2.84]}, "next_atom_beyond_those_A": 3.35, "Voronoi_volume_A3": 21.9, "Bader_charge_e": -0.68}, "top_over_its_two_ends_eV": {"r²SCAN": [0.96, 0.99]}, "top_over_the_lowest_form_eV": {"r²SCAN": 1.29}}], "lowest_route_in_any_direction": {"hops_in_a_repeat": 8, "repeat_A": 4.09, "highest_hop": 2, "migration_barrier_eV": {"r²SCAN": 1.29, "PBEsol": 1.14, "RPBE": 1.08}}}], "at_the_boundary": [{"defect": "P in place of Al, with one Al vacancy", "searched": {"PET-MAD": {"starts": 292, "forms": 290, "paths": 657}, "r²SCAN": {"forms": 32, "paths": 24, "further_tops_looked_at": 46}}, "forms": [{"form": "A", "P": {"height_A": 1.75, "neighbours_A": {"Al": [2.66, 2.82, 2.85, 2.87, 2.87], "Sc": [2.76, 2.76, 2.77, 2.78]}, "next_atom_beyond_those_A": 3.93, "Voronoi_volume_A3": 18.4, "from_the_nearest_Al_site_A": 0.11}, "emptiest_Al_site_before_it_was_emptied": {"height_A": 0.86, "neighbours_A": {"Al": [2.65, 2.7, 2.72, 2.72, 2.72, 2.76, 2.82, 2.82], "Sc": [3.01, 3.01]}, "next_atom_beyond_those_A": 3.91, "Voronoi_volume_A3": 16.8}, "nearest_atom_to_that_site_now_A": 2.57, "P_to_that_A": 2.62, "over_the_lowest_form_eV": {"r²SCAN": 0.0}}, {"form": "B", "P": {"height_A": 1.63, "neighbours_A": {"Sc": [2.75, 2.75, 2.76, 2.76], "Al": [2.86, 2.9, 2.9, 2.91, 2.91]}, "next_atom_beyond_those_A": 4.01, "Voronoi_volume_A3": 20.3, "from_the_nearest_Al_site_A": 0.26}, "emptiest_Al_site_before_it_was_emptied": {"height_A": 0.65, "neighbours_A": {"Al": [2.54, 2.76, 2.78, 2.78, 2.92, 2.92], "Sc": [2.89, 2.89, 3.2, 3.2]}, "next_atom_beyond_those_A": 3.94, "Voronoi_volume_A3": 18.7}, "nearest_atom_to_that_site_now_A": 2.28, "P_to_that_A": 2.28, "over_the_lowest_form_eV": {"r²SCAN": 1.16}}, {"form": "C", "P": {"height_A": 0.71, "neighbours_A": {"Al": [2.44, 2.72, 2.73, 2.91, 2.92], "Sc": [2.69, 2.83, 3.08, 3.09]}, "next_atom_beyond_those_A": 3.93, "Voronoi_volume_A3": 18.2, "from_the_nearest_Al_site_A": 0.2}, "emptiest_Al_site_before_it_was_emptied": {"height_A": 0.38, "neighbours_A": {"Al": [2.65, 2.65, 2.65, 2.73, 2.76, 3.15], "Sc": [2.85, 2.85, 2.96, 2.96]}, "next_atom_beyond_those_A": 3.8, "Voronoi_volume_A3": 16.7}, "nearest_atom_to_that_site_now_A": 2.47, "P_to_that_A": 2.96, "over_the_lowest_form_eV": {"r²SCAN": 1.24}}, {"form": "D", "P": {"height_A": 1.88, "neighbours_A": {"Al": [2.43, 2.62, 2.71, 2.71, 2.82], "Sc": [2.77, 2.77, 2.81, 2.81]}, "next_atom_beyond_those_A": 3.48, "Voronoi_volume_A3": 15.9, "from_the_nearest_Al_site_A": 0.19}, "emptiest_Al_site_before_it_was_emptied": {"height_A": 0.55, "neighbours_A": {"Al": [2.72, 2.74, 2.74, 2.74, 2.75, 2.75, 2.76], "Sc": [2.89, 2.9, 2.9]}, "next_atom_beyond_those_A": 3.92, "Voronoi_volume_A3": 16.5}, "nearest_atom_to_that_site_now_A": 2.61, "P_to_that_A": 3.89, "over_the_lowest_form_eV": {"r²SCAN": 1.28}}, {"form": "E", "P": {"height_A": 0.77, "neighbours_A": {"Al": [2.43, 2.62, 2.62], "Sc": [2.55, 2.86, 2.9, 2.9]}, "next_atom_beyond_those_A": 3.17, "Voronoi_volume_A3": 17.1, "from_the_nearest_Al_site_A": 0.49}, "emptiest_Al_site_before_it_was_emptied": {"height_A": 0.65, "neighbours_A": {"Al": [2.54, 2.76, 2.78, 2.78, 2.92, 2.92], "Sc": [2.89, 2.89, 3.2, 3.2]}, "next_atom_beyond_those_A": 3.94, "Voronoi_volume_A3": 18.7}, "nearest_atom_to_that_site_now_A": 2.15, "P_to_that_A": 4.11, "over_the_lowest_form_eV": {"r²SCAN": 1.5}}, {"form": "F", "P": {"height_A": 1.89, "neighbours_A": {"Al": [2.45, 2.68, 2.71, 2.74, 2.77], "Sc": [2.75, 2.76, 2.76, 2.8]}, "next_atom_beyond_those_A": 3.38, "Voronoi_volume_A3": 15.8, "from_the_nearest_Al_site_A": 0.09}, "emptiest_Al_site_before_it_was_emptied": {"height_A": 2.25, "neighbours_A": {"Al": [2.74, 2.74, 2.77, 2.77, 2.91, 2.91, 2.93, 2.93], "Sc": [2.89, 2.97, 3.06]}, "next_atom_beyond_those_A": 3.5, "Voronoi_volume_A3": 17.7}, "nearest_atom_to_that_site_now_A": 2.66, "P_to_that_A": 4.86, "over_the_lowest_form_eV": {"r²SCAN": 1.59}}, {"form": "G", "P": {"height_A": 1.04, "neighbours_A": {"Al": [2.3, 2.44], "Sc": [2.66, 2.91, 2.92]}, "next_atom_beyond_those_A": 3.28, "Voronoi_volume_A3": 20.0, "from_the_nearest_Al_site_A": 1.43}, "emptiest_Al_site_before_it_was_emptied": {"height_A": 0.65, "neighbours_A": {"Al": [2.54, 2.76, 2.78, 2.78, 2.92, 2.92], "Sc": [2.89, 2.89, 3.2, 3.2]}, "next_atom_beyond_those_A": 3.94, "Voronoi_volume_A3": 18.7}, "nearest_atom_to_that_site_now_A": 2.11, "P_to_that_A": 2.11, "host_atoms_well_off_their_sites": 1, "over_the_lowest_form_eV": {"r²SCAN": 1.8}}], "main_hops": [{"hop": 1, "between_forms": ["one that isn't listed", "one that isn't listed"], "atoms_that_move_A": [["Al", 2.36], ["Al", 1.09]], "Al_at_the_top": {"height_A": 0.59, "neighbours_A": {"Al": [2.59, 2.6, 2.62], "P": [2.6], "Sc": [2.91, 2.96]}, "next_atom_beyond_those_A": 3.35, "Voronoi_volume_A3": 20.4}, "top_over_the_lowest_form_eV": {"r²SCAN": 1.81}}, {"hop": 2, "between_forms": ["E", "G"], "atoms_that_move_A": [["P", 2.06], ["Al", 0.93]], "P_at_the_top": {"height_A": 0.83, "neighbours_A": {"Al": [2.36, 2.45, 2.79], "Sc": [2.65, 2.75, 2.99]}, "next_atom_beyond_those_A": 3.27, "Voronoi_volume_A3": 19.6}, "top_over_its_two_ends_eV": {"r²SCAN": [0.37, 0.07]}, "top_over_the_lowest_form_eV": {"r²SCAN": 1.87}}, {"hop": 3, "between_forms": ["B", "C"], "atoms_that_move_A": [["Al", 2.92], ["P", 2.34]], "P_at_the_top": {"height_A": 0.92, "neighbours_A": {"Al": [2.29, 2.57, 2.57], "Sc": [2.48, 2.81, 2.93, 2.93]}, "next_atom_beyond_those_A": 3.23, "Voronoi_volume_A3": 16.4}, "top_over_its_two_ends_eV": {"r²SCAN": [0.86, 0.78]}, "top_over_the_lowest_form_eV": {"r²SCAN": 2.02}}, {"hop": 4, "between_forms": ["F", "one that isn't listed"], "atoms_that_move_A": [["Al", 2.59]], "Al_at_the_top": {"height_A": 1.11, "neighbours_A": {"Al": [2.58, 2.62, 2.7, 2.83, 3.07, 3.09], "Sc": [2.87]}, "next_atom_beyond_those_A": 3.35, "Voronoi_volume_A3": 21.4}, "top_over_the_lowest_form_eV": {"r²SCAN": 2.02}}, {"hop": 5, "between_forms": ["one that isn't listed", "one that isn't listed"], "atoms_that_move_A": [["Al", 2.65]], "Al_at_the_top": {"height_A": 1.52, "neighbours_A": {"P": [2.54], "Al": [2.55, 2.64, 2.65], "Sc": [2.86]}, "next_atom_beyond_those_A": 3.25, "Voronoi_volume_A3": 20.5}, "top_over_the_lowest_form_eV": {"r²SCAN": 2.06}}, {"hop": 6, "between_forms": ["D", "F"], "atoms_that_move_A": [["Al", 2.58]], "Al_at_the_top": {"height_A": 1.17, "neighbours_A": {"Al": [2.57, 2.64, 2.72, 2.86, 3.05, 3.12, 3.31], "Sc": [2.82]}, "next_atom_beyond_those_A": 3.66, "Voronoi_volume_A3": 21.3}, "top_over_its_two_ends_eV": {"r²SCAN": [0.81, 0.51]}, "top_over_the_lowest_form_eV": {"r²SCAN": 2.09}}], "lowest_route_along_[001]": {"hops_in_a_repeat": 8, "repeat_A": {"[001]": 4.09, "[1-30]": 0.0}, "highest_hop": 2, "migration_barrier_eV": {"r²SCAN": 1.87, "PBEsol": 1.8, "RPBE": 1.62}}, "lowest_route_along_[1-30]": {"hops_in_a_repeat": 27, "repeat_A": {"[001]": 0.0, "[1-30]": 12.92}, "highest_hop": 6, "migration_barrier_eV": {"r²SCAN": 2.09, "PBEsol": 1.82, "RPBE": 1.77}}}], "result": {"in the perfect crystal": {"migration_barrier_eV": {"r²SCAN": 1.29, "PBEsol": 1.14, "RPBE": 1.08}}, "along [001]": {"migration_barrier_eV": {"r²SCAN": 1.87, "PBEsol": 1.8, "RPBE": 1.62}}, "along [1-30]": {"migration_barrier_eV": {"r²SCAN": 2.09, "PBEsol": 1.82, "RPBE": 1.77}}, "segregation_energy_eV_negative_if_bound": {"r²SCAN": -2.1, "PBEsol": -1.96, "RPBE": -1.81}, "easiest_top_over_the_lowest_state_in_the_perfect_crystal_eV": {"r²SCAN": -0.23, "PBEsol": -0.16, "RPBE": -0.19}, "easiest_direction_less_the_perfect_crystal_eV": {"r²SCAN": 0.58, "PBEsol": 0.66, "RPBE": 0.54}, "agreement": "The methods agree on the sign. In r²SCAN, PBEsol and RPBE the migration barrier is higher along the boundary. They span 0.12 eV, or 18% of the largest.", "with_the_segregation_energy_counted": {"about": "That difference plus the segregation energy is the change in the activation energy of the flux that this defect carries, while it's dilute and in equilibrium with the perfect crystal. A strongly bound one soon fills its sites, and then gains less. Another defect may carry more.", "easiest_direction_less_the_perfect_crystal_eV": {"r²SCAN": -1.52, "PBEsol": -1.3, "RPBE": -1.27}, "agreement": "The methods agree on the sign. In r²SCAN, PBEsol and RPBE that flux has a lower activation energy along the boundary. They span 0.25 eV, or 16% of the largest."}, "log10_rates": {"about": "The common logarithm of (kT/h) exp(−E/kT), per second, with that migration barrier as E. The prefactor is assumed, and entropies and correlation are left out, so it may be off by a few powers of ten. It's for a defect that is already there.", "at_100_C": {"easiest direction": {"r²SCAN": -12.4, "PBEsol": -11.4, "RPBE": -9.0, "spread": 3.4}, "perfect crystal": {"r²SCAN": -4.5, "PBEsol": -2.5, "RPBE": -1.7, "spread": 2.8}}, "at_400_C": {"easiest direction": {"r²SCAN": -0.9, "PBEsol": -0.3, "RPBE": 1.0, "spread": 1.9}, "perfect crystal": {"r²SCAN": 3.5, "PBEsol": 4.6, "RPBE": 5.1, "spread": 1.6}}}}, "structures": {"of": "P in place of Al, with one Al vacancy, at the boundary, relaxed in r²SCAN", "cell_A": [[8.1732, 0.0, 0.0], [4.0866, 12.923, 0.0], [0.0, 0.0, 29.1493]], "boundary_at_z_A": 14.57, "symbols": "Sc Sc Sc Sc Sc Sc Al Al Al Al Al Al Al Al Al Al Al Al Al Al Al Al Al Al Sc Sc Sc Sc Sc Sc Sc Sc Sc Sc Sc Sc Sc Sc Sc Sc Sc Sc Sc Sc Sc Sc Sc Sc Sc Sc Sc Sc Sc Sc Sc Sc Sc Sc Sc Sc Sc Sc Al Al Al Al Al Al Al Al Al Al Al Al Al Al Al Al Al Al Al Al Al Al Al Al Al Al Al Al Al Al Al Al Al Al Al Al Al Al Al Al Al Al Al Al Al Al Al Al Al Al Al Al Al Al Al Al Al Al Al Al Al Al Al Al Al Al Al Al Al Al Al Al Al Al Al Al Al Al Al Al Al Al Al Al Al Al Al Al Al Al Al Al Al Al Al Al Al Al Al Al Al Al Al Al Al Al Al Al Al Al Al Al P", "lowest_form_A": [[3.06, 11.27, 1.95], [1.02, 10.69, 28.38], [1.02, 3.98, 28.72], [7.15, 11.27, 1.95], [5.11, 10.69, 28.38], [5.11, 3.98, 28.72], [3.06, 8.68, 0.65], [3.06, 2.18, 0.86], [1.02, 6.67, 1.2], [1.02, 0.28, 1.24], [3.06, 4.71, 1.86], [3.06, 8.88, 27.26], [3.06, 2.26, 27.37], [3.06, 12.73, 28.6], [3.06, 6.12, 28.77], [7.15, 8.68, 0.65], [7.15, 2.18, 0.86], [5.11, 6.67, 1.2], [5.11, 0.28, 1.24], [7.15, 4.71, 1.86], [7.15, 8.88, 27.26], [7.15, 2.26, 27.37], [7.15, 12.73, 28.6], [7.15, 6.12, 28.77], [3.07, 7.35, 3.22], [3.07, 3.51, 4.55], [3.07, 12.53, 5.8], [3.07, 8.63, 7.12], [3.07, 4.76, 8.44], [3.07, 0.85, 9.7], [3.0, 9.95, 10.97], [3.08, 6.0, 12.42], [3.1, 2.17, 13.81], [2.96, 9.09, 14.12], [1.02, 1.69, 16.5], [1.02, 5.62, 17.76], [1.02, 9.45, 19.1], [1.02, 0.42, 20.36], [1.02, 4.29, 21.66], [1.02, 8.16, 22.98], [1.02, 12.05, 24.24], [1.02, 2.98, 25.48], [1.02, 6.9, 26.94], [7.15, 7.35, 3.22], [7.15, 3.51, 4.55], [7.15, 12.53, 5.8], [7.15, 8.63, 7.12], [7.15, 4.76, 8.44], [7.14, 0.85, 9.7], [7.22, 9.95, 10.97], [7.14, 6.0, 12.42], [7.12, 2.17, 13.81], [7.26, 9.09, 14.12], [5.11, 1.67, 16.48], [5.11, 5.61, 17.77], [5.11, 9.45, 19.1], [5.11, 0.41, 20.34], [5.11, 4.29, 21.66], [5.11, 8.16, 22.99], [5.11, 12.05, 24.24], [5.11, 2.98, 25.48], [5.11, 6.9, 26.94], [1.02, 9.31, 2.44], [1.02, 2.92, 2.51], [3.06, 0.92, 3.26], [1.02, 11.9, 3.86], [1.02, 5.42, 3.86], [3.06, 9.94, 4.5], [1.02, 8.0, 5.16], [1.02, 1.55, 5.16], [3.06, 6.06, 5.83], [1.02, 10.58, 6.45], [1.02, 4.13, 6.48], [3.07, 2.18, 7.12], [1.02, 0.24, 7.75], [1.02, 6.7, 7.77], [3.07, 11.21, 8.38], [1.02, 9.26, 9.05], [1.02, 2.81, 9.08], [3.07, 7.34, 9.77], [1.02, 11.88, 10.3], [1.02, 5.43, 10.39], [3.06, 3.41, 11.03], [1.02, 1.48, 11.67], [1.02, 7.96, 11.71], [3.1, 12.48, 12.33], [1.02, 3.99, 12.7], [1.02, 0.18, 14.06], [1.02, 6.88, 14.21], [1.02, 4.3, 15.21], [3.07, 6.3, 15.77], [3.07, 12.63, 15.84], [1.02, 8.33, 16.41], [3.07, 3.65, 16.98], [3.02, 10.08, 17.05], [1.02, 11.98, 17.7], [3.07, 1.05, 18.41], [3.06, 7.55, 18.39], [1.02, 3.01, 19.04], [3.06, 4.94, 19.7], [3.06, 11.39, 19.7], [1.02, 6.87, 20.37], [3.07, 2.35, 20.99], [3.07, 8.8, 21.03], [1.02, 10.75, 21.67], [3.06, 12.68, 22.29], [3.06, 6.23, 22.3], [1.02, 1.7, 22.93], [3.06, 3.65, 23.61], [3.07, 10.1, 23.63], [1.02, 5.58, 24.31], [3.07, 1.04, 24.87], [3.07, 7.47, 24.93], [1.02, 9.49, 25.58], [3.06, 11.41, 26.22], [3.06, 4.87, 26.33], [1.02, 0.45, 26.89], [5.11, 9.31, 2.44], [5.11, 2.92, 2.51], [7.15, 0.92, 3.26], [5.11, 11.9, 3.86], [5.11, 5.42, 3.86], [7.15, 9.94, 4.5], [5.11, 8.0, 5.16], [5.11, 1.55, 5.16], [7.15, 6.06, 5.83], [5.11, 10.58, 6.45], [5.11, 4.13, 6.48], [7.15, 2.18, 7.12], [5.11, 0.24, 7.74], [5.11, 6.7, 7.77], [7.14, 11.21, 8.38], [5.11, 9.27, 9.09], [5.11, 2.82, 9.09], [7.15, 7.33, 9.77], [5.11, 11.86, 10.31], [5.11, 5.44, 10.39], [7.16, 3.4, 11.03], [5.11, 1.45, 11.7], [5.11, 8.07, 11.77], [7.11, 12.48, 12.33], [5.11, 3.98, 12.68], [5.11, 10.64, 12.8], [5.11, -0.01, 14.07], [5.11, 6.93, 14.21], [5.11, 4.32, 15.19], [5.11, 10.76, 15.45], [7.15, 6.3, 15.77], [7.15, 12.63, 15.84], [5.11, 8.27, 16.46], [7.15, 3.65, 16.98], [7.19, 10.08, 17.05], [5.11, 12.04, 17.83], [7.14, 1.05, 18.41], [7.16, 7.55, 18.39], [5.11, 3.0, 19.03], [7.15, 4.94, 19.7], [7.16, 11.39, 19.7], [5.11, 6.88, 20.37], [7.15, 2.35, 20.99], [7.15, 8.81, 21.03], [5.11, 10.74, 21.67], [7.15, 12.68, 22.29], [7.15, 6.23, 22.3], [5.11, 1.7, 22.93], [7.15, 3.65, 23.61], [7.15, 10.1, 23.63], [5.11, 5.58, 24.31], [7.15, 1.04, 24.87], [7.15, 7.47, 24.93], [5.11, 9.49, 25.58], [7.15, 11.41, 26.22], [7.15, 4.87, 26.33], [5.11, 0.45, 26.89], [1.02, 10.56, 12.82]], "top_of_the_easiest_route_A": [[3.06, 11.27, 1.95], [1.02, 10.69, 28.38], [1.02, 3.98, 28.72], [7.15, 11.27, 1.95], [5.11, 10.69, 28.38], [5.11, 3.98, 28.72], [3.06, 8.68, 0.65], [3.06, 2.18, 0.86], [1.02, 6.67, 1.2], [1.02, 0.28, 1.24], [3.06, 4.71, 1.86], [3.06, 8.88, 27.26], [3.06, 2.26, 27.37], [3.06, 12.73, 28.6], [3.06, 6.12, 28.77], [7.15, 8.68, 0.65], [7.15, 2.18, 0.86], [5.11, 6.67, 1.2], [5.11, 0.28, 1.24], [7.15, 4.71, 1.86], [7.15, 8.88, 27.26], [7.15, 2.26, 27.37], [7.15, 12.73, 28.6], [7.15, 6.12, 28.77], [3.06, 7.36, 3.22], [3.06, 3.52, 4.55], [3.06, 12.55, 5.79], [3.06, 8.66, 7.11], [3.06, 4.78, 8.45], [3.05, 0.91, 9.71], [3.06, 9.94, 10.91], [3.06, 6.04, 12.35], [3.05, 2.13, 13.69], [3.06, 8.87, 14.1], [1.08, 1.85, 16.44], [1.07, 5.47, 17.68], [1.03, 9.42, 19.06], [1.02, 0.37, 20.35], [1.02, 4.27, 21.7], [1.03, 8.14, 22.98], [1.02, 12.02, 24.24], [1.02, 2.96, 25.49], [1.02, 6.9, 26.94], [7.15, 7.36, 3.22], [7.15, 3.52, 4.54], [7.15, 12.55, 5.79], [7.15, 8.66, 7.12], [7.14, 4.78, 8.44], [7.15, 0.91, 9.71], [7.14, 9.95, 10.9], [7.15, 6.03, 12.33], [7.12, 2.12, 13.75], [7.14, 8.91, 14.1], [5.08, 1.77, 16.44], [5.11, 5.57, 17.8], [5.11, 9.41, 19.06], [5.12, 0.37, 20.35], [5.12, 4.27, 21.69], [5.12, 8.14, 22.98], [5.11, 12.03, 24.24], [5.11, 2.96, 25.48], [5.11, 6.9, 26.94], [1.02, 9.31, 2.44], [1.02, 2.92, 2.51], [3.06, 0.92, 3.26], [1.02, 11.91, 3.85], [1.02, 5.43, 3.86], [3.06, 9.95, 4.49], [1.02, 8.01, 5.16], [1.02, 1.57, 5.16], [3.06, 6.08, 5.83], [1.02, 10.6, 6.44], [1.02, 4.15, 6.48], [3.06, 2.21, 7.13], [1.02, 0.28, 7.75], [1.02, 6.72, 7.76], [3.06, 11.26, 8.38], [1.01, 9.3, 9.04], [1.01, 2.85, 9.09], [3.06, 7.36, 9.74], [1.01, 11.91, 10.31], [1.01, 5.42, 10.4], [3.06, 3.47, 11.1], [1.0, 1.56, 11.67], [1.01, 8.06, 11.76], [3.05, 12.45, 12.32], [0.99, 4.09, 13.0], [1.01, 10.64, 12.78], [1.01, 0.16, 14.04], [0.98, 6.72, 14.16], [1.02, 10.68, 15.42], [3.09, 6.36, 15.73], [3.07, 12.73, 15.83], [1.0, 8.14, 16.39], [3.13, 3.5, 17.58], [3.06, 9.99, 17.02], [1.03, 12.04, 17.76], [3.07, 0.96, 18.4], [3.06, 7.48, 18.39], [0.94, 2.97, 19.1], [3.06, 4.98, 19.79], [3.07, 11.37, 19.68], [1.03, 6.84, 20.35], [3.07, 2.34, 20.98], [3.07, 8.77, 21.02], [1.03, 10.71, 21.66], [3.07, 12.65, 22.3], [3.07, 6.21, 22.34], [1.03, 1.67, 22.94], [3.07, 3.63, 23.62], [3.07, 10.07, 23.62], [1.02, 5.57, 24.32], [3.07, 1.02, 24.87], [3.07, 7.46, 24.94], [1.02, 9.48, 25.58], [3.07, 11.4, 26.22], [3.07, 4.86, 26.34], [1.02, 0.44, 26.89], [5.11, 9.31, 2.44], [5.11, 2.92, 2.51], [7.15, 0.92, 3.26], [5.11, 11.91, 3.85], [5.11, 5.43, 3.86], [7.15, 9.95, 4.49], [5.11, 8.01, 5.16], [5.11, 1.57, 5.16], [7.15, 6.08, 5.83], [5.11, 10.6, 6.44], [5.1, 4.15, 6.48], [7.15, 2.21, 7.12], [5.1, 0.28, 7.74], [5.1, 6.72, 7.76], [7.14, 11.26, 8.37], [5.1, 9.29, 9.04], [5.1, 2.85, 9.08], [7.15, 7.36, 9.74], [5.1, 11.9, 10.31], [5.1, 5.42, 10.41], [7.13, 3.46, 11.09], [5.11, 1.54, 11.66], [5.1, 8.05, 11.76], [7.14, 12.44, 12.32], [5.12, 4.08, 13.03], [5.09, 10.64, 12.78], [5.1, 0.15, 14.03], [5.14, 6.69, 14.17], [5.1, 10.69, 15.42], [7.14, 6.2, 15.76], [7.14, 12.68, 15.81], [5.17, 8.16, 16.38], [7.12, 3.65, 17.0], [7.15, 10.02, 17.04], [5.12, 12.05, 17.76], [7.16, 1.03, 18.38], [7.18, 7.47, 18.39], [5.25, 2.97, 19.08], [7.17, 4.93, 19.72], [7.16, 11.35, 19.7], [5.12, 6.85, 20.37], [7.16, 2.32, 21.05], [7.16, 8.78, 21.01], [5.11, 10.71, 21.66], [7.16, 12.65, 22.29], [7.16, 6.21, 22.31], [5.1, 1.68, 22.94], [7.16, 3.63, 23.63], [7.16, 10.08, 23.62], [5.12, 5.57, 24.32], [7.16, 1.02, 24.87], [7.16, 7.46, 24.94], [5.11, 9.48, 25.58], [7.15, 11.4, 26.22], [7.15, 4.86, 26.34], [5.11, 0.44, 26.89], [2.39, 4.04, 15.41]]}, "run_times": ["search for forms and paths on the learned potential PET-MAD (175 atoms): 7,376 s on 16 vCPUs (Intel Xeon).", "r²SCAN relaxations of forms, paths and saddles in the DFT code, 74 runs (107 to 175 atoms): 94 to 1,108 s each on 8 vCPUs (AMD EPYC, AMD EPYC 9755, Intel Xeon, Intel Xeon Platinum 8259CL, Intel Xeon Platinum 8488C).", "search for forms and paths on the learned potential PET-MAD, 16 runs (107 to 175 atoms): 4 to 310 s each on 8 vCPUs (AMD EPYC, Intel Xeon).", "r²SCAN single point, with a search for lower electronic states, in the DFT code, 13 runs (175 atoms): 32 to 57 s each on one H100.", "PBEsol stresses of the perfect crystal, for its lattice, in the DFT code (4 atoms): 5 s on 16 vCPUs (AMD EPYC).", "PBEsol single point, with a search for lower electronic states, in the DFT code, 4 runs (175 atoms): 19 to 21 s each on one H100.", "RPBE stresses of the perfect crystal, for its lattice, in the DFT code (4 atoms): 5 s on 16 vCPUs (AMD EPYC).", "RPBE single point, with a search for lower electronic states, in the DFT code, 4 runs (175 atoms): 20 to 21 s each on one H100.", "r²SCAN single point, with a search for lower electronic states, in the DFT code (176 atoms): 34 s on one H200.", "PBEsol single point, with a search for lower electronic states, in the DFT code (176 atoms): 22 s on one H200.", "RPBE single point, with a search for lower electronic states, in the DFT code (176 atoms): 19 s on one H200.", "r²SCAN single point, with a search for lower electronic states, in the DFT code, 6 runs (107 to 108 atoms): 129 to 346 s each on 8 vCPUs (AMD EPYC, Intel Xeon).", "PBEsol single point, with a search for lower electronic states, in the DFT code, 3 runs (107 to 108 atoms): 71 to 197 s each on 8 vCPUs (AMD EPYC, Intel Xeon).", "RPBE single point, with a search for lower electronic states, in the DFT code, 3 runs (107 to 108 atoms): 58 to 95 s each on 8 vCPUs (AMD EPYC, Intel Xeon)."]}